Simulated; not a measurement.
{"property": "how strain changes a point defect's energies", "host": "α-quartz", "formula": "SiO2", "defect": "As on a site of Si paired with a vacancy of Si", "symbol": "As_Si–v_Si", "method": "Plane-wave PAW DFT, in a supercell of 144 sites with one k-point away from Γ, Gaussian smearing of 0.01 eV and no symmetry, at 0 K and without vibrations, dispersion or spin–orbit coupling. Each charge starts from its own lowest site, structure and spin, which a search of many sites, rebonded shapes and random moves had found in r²SCAN and HSE06, without strain and with an older build. HSE06 relaxed the atoms to 0.005 eV/Å without strain, and to 0.01 at each strain of the series. DD-r²SCAN and r²SCAN each moved the atoms again, without strain. Each method has its own lattice and elastic constants, and its cutoff's middle is 510 eV in HSE06, 570 eV in DD-r²SCAN and 570 eV in r²SCAN. DD-r²SCAN is a dielectric-dependent global hybrid on r²SCAN, whose 41.7% of exact exchange is the inverse of r²SCAN's optical permittivity. G₀W₀ gives only the slope of the host's gap, on r²SCAN's orbitals and lattice and among 4×4×2 k-points, and warned that its gap or screening isn't converged. Each relaxed cell was searched for lower electronic states, with an open shell's net spin held. A strained one starts from the unstrained structure and magnetic order, so another form may come lower under strain. Dipoles come from the stress less the perfect supercell's, averaged over the defect's own symmetry. Charged formation energies have Kumagai and Oba's correction, with r²SCAN's static permittivity and its slope in the strain. Their dipoles take the band edge's own slope, in place of the program's estimated offset.", "known_error": "Against measurements, and as a share of their mean size, HSE06 missed the volumes of 12 dopants in Si, Ge, GaAs and diamond by 20% on average, the pressure shifts of 16 levels in Si, Ge, GaAs and InP by 19%, and the traceless dipoles of 6 defects in Si and diamond by 26%, with every clear sign right. Most of those levels' shifts are largely the band's own. No other host was checked, and so no oxide or nitride.", "definitions": "Strain and stress are positive in tension. The conventional cell's a lies along x and its b in the plane of x and y, and tensors are listed as xx, yy, zz, yz, xz and xy. The elastic dipole is minus the formation energy's slope in the strain, with the atoms' chemical potentials fixed. The relaxation volume is that energy's slope in the pressure, where 1 Å³ is 6.24 meV/GPa. It's the crystal's change of volume at a fixed number of sites. An atom's listed neighbours are only its nearest, and may leave out bonds that are over about a tenth longer. So these volumes and the series leave out the new site that a vacancy's atom may take elsewhere, which its formation volume and enthalpy would include. A charged defect's values depend on where its electrons go, and have the Fermi level tied to the valence band's top unless they name the conduction band. Where a strain splits either edge, dipoles and slopes take its mean, while the series takes the highest valence state and the lowest conduction one. Under biaxial strain the crystal is a film on the named plane with a free face, and under uniaxial stress a bar along the named direction with free sides, both by linear elasticity. Slopes are for the printed orientation under each equivalent plane or direction. The series takes at each sign the one that lowers the energy most, as if the defect could turn. Each charge is oriented and turned by itself, so the difference of two charges' printed slopes needn't be a level's. The values hold only for the printed form and its copies under the host's symmetry. Any form on an unlike site or along an unlike bond wasn't strained, though it can lie close in energy and have slopes of the other sign.", "notes": ["In this host relaxation volumes, and the slopes that follow from them, can depend on the supercell's size. In r²SCAN a larger supercell changed 5 of 14 tested states' relaxation volumes in this host by 12 to 26%.", "A charged state's volume from the pressure series' energies is rough in this host. A level that involves a strongly relaxed state can depend on the cell. ", "At the charge +1: In the search its energy depended noticeably on the supercell's size.", "By the search it can also take the charge -5, -3 and -1, at which it wasn't strained.", "All the methods share a supercell and k-point that needn't have the host's symmetry. Where an unpaired electron has nearly equal orbitals to choose from, that can pick one or turn the dipole.", "In HSE06 even the far atoms around the charge +1 moved by a mean 0.18 Å, so its dipole probably depends on the supercell.", "In HSE06 even the far atoms around the charge 0 moved by a mean 0.19 Å, so its dipole probably depends on the supercell.", "The series has no value for the charge 0 at a biaxial strain of +2%, since the whole supercell distorted, so the strained host may not be stable around it."], "host_crystal": {"space_group": "P3_221", "a_b_c_Å": {"HSE06": [4.982, 4.982, 5.467], "DD-r²SCAN": [4.904, 4.904, 5.392], "r²SCAN": [4.919, 4.919, 5.416]}, "volume_per_atom_Å3": {"HSE06": 13.06, "DD-r²SCAN": 12.48, "r²SCAN": 12.61}, "bulk_modulus_GPa": {"HSE06": 32, "DD-r²SCAN": 36, "r²SCAN": 38}, "elastic_constants_in_HSE06_GPa": {"C11": 87, "C12": -3, "C13": 7, "C14": 20, "C24": -20, "C33": 94, "C44": 55, "C56": 20, "C66": 45}, "band_gap_eV": {"HSE06": 7.7, "DD-r²SCAN": 10.63, "r²SCAN": 6.61}, "gap_under_pressure_meV_per_GPa": {"HSE06": 105.0, "DD-r²SCAN": 129.0, "r²SCAN": 93.1, "G₀W₀": 77.2}, "dipole_to_add_per_unit_charge_for_the_conduction_band_in_HSE06_eV": [3.5, 3.5, 3.0, 0.0, 0.0, 0.0]}, "states": [{"charge": 1, "net_spin_μB": 2, "structure_in_HSE06": {"point_group_within_0.04_Å": "1", "in_words": "One As has 4 O at 1.60 to 1.72 Å, and lies 0.15 Å from a site of Si, which in the perfect crystal has 4 neighbours at a mean 1.61 Å. One O lies between the sites, with 2 Si at 1.65 to 1.67 Å. One O lies between the sites, with 2 Si at 1.58 to 1.63 Å. A site of O, which in the perfect crystal has 2 neighbours at a mean 1.61 Å, is empty, with 1 Si at 1.15 Å and 1 Si at 2.28 Å from its middle. A site of O, which in the perfect crystal has 2 neighbours at a mean 1.61 Å, is empty, with 1 Si at 1.80 Å from its middle. A site of O, which in the perfect crystal has 2 neighbours at a mean 1.61 Å, is empty, with 1 Si at 1.60 Å from its middle. In all, the count of empty sites is 8, and that of guests and atoms off their own sites 9. The host's other largest moves are Si by 0.71 Å, Si by 0.68 Å, Si by 0.66 Å and O by 0.63 Å. The largest moments, in μB, are 1.00 on O and 0.96 on O.", "nearest_atoms_Å": ["O 1.88 0.67 1.94", "O -0.44 -2.74 -2.52", "O -3.34 1.25 -3.58", "O -0.62 1.50 -0.95", "O -1.09 0.70 -1.69", "O -1.18 -5.30 -2.81", "Si -3.00 2.74 -3.19", "As -3.05 -0.24 1.62", "O 0.80 -1.00 -0.33", "Si -0.74 -3.96 -3.61", "Si 2.73 1.64 2.97", "Si 1.70 -0.74 1.06", "Si 0.82 -2.04 -1.66", "Si -3.32 -0.27 -4.18", "O -1.54 -0.46 1.11", "O -3.81 -1.67 2.19", "O -4.14 0.29 0.42", "O -3.25 0.93 2.85", "O 4.91 -1.32 4.49"]}, "Bader_charges_and_volumes_in_HSE06": "As +2.95 e and 7.8 Å³; O -1.66 e and 19.9 Å³; O -1.67 e and 17.3 Å³; the perfect host's O -1.68 e and 18.2 Å³; the perfect host's Si +3.35 e and 2.7 Å³", "elastic_dipole_eV": {"HSE06": [-4.7, 0.6, -18.2, -9.4, -10.0, -10.6], "DD-r²SCAN": [-4.1, 6.5, -14.3, -9.0, -10.9, -10.4], "r²SCAN": [-3.4, 8.1, -12.2, -8.9, -10.4, -9.6]}, "relaxation_volume_Å3": {"HSE06": -33.5, "DD-r²SCAN": -14.2, "r²SCAN": -6.8}, "relaxation_volume_with_the_Fermi_level_at_the_conduction_band_Å3": {"HSE06": -16.7, "DD-r²SCAN": 6.5, "r²SCAN": 8.2}, "slopes_of_the_formation_energy": {"meV_per_%_of_biaxial_strain": {"(0 0 1)": {"HSE06": 14, "DD-r²SCAN": -47, "r²SCAN": -76}}, "meV_per_%_of_strain_under_uniaxial_stress": {"[1 0 0]": {"HSE06": -1, "DD-r²SCAN": 4, "r²SCAN": 4}, "[1 1 0]": {"HSE06": 74, "DD-r²SCAN": 32, "r²SCAN": 15}, "[0 1 0]": {"HSE06": -53, "DD-r²SCAN": -96, "r²SCAN": -114}}}}, {"charge": 0, "net_spin_μB": 1, "structure_in_HSE06": {"point_group_within_0.04_Å": "1", "in_words": "One As has 4 O at 1.60 to 1.72 Å, and lies on a site of Si, which in the perfect crystal has 4 neighbours at a mean 1.61 Å. One O lies between the sites, with 2 Si at 1.66 to 1.69 Å. One O has 1 O at 1.32 Å, and lies 0.71 Å from a site of O, which in the perfect crystal has 2 neighbours at a mean 1.61 Å. A site of O, which in the perfect crystal has 2 neighbours at a mean 1.61 Å, is empty, with 1 Si at 1.14 Å and 1 Si at 2.31 Å from its middle. A site of O, which in the perfect crystal has 2 neighbours at a mean 1.61 Å, is empty, with 1 Si at 1.57 Å from its middle. A site of Si, which in the perfect crystal has 4 neighbours at a mean 1.61 Å, is empty, with 3 O at 1.78 to 1.79 Å from its middle. In all, the count of empty sites is 4, and that of guests and atoms off their own sites 5. The host's other largest moves are Si by 0.70 Å, O by 0.70 Å, O by 0.70 Å and Si by 0.65 Å. The largest moments, in μB, are 0.70 on O and 0.27 on O.", "nearest_atoms_Å": ["O 1.90 0.45 1.72", "O -0.55 1.37 -0.91", "O -1.24 0.67 -1.79", "As -3.05 -0.55 1.43", "O 0.82 -1.24 -0.61", "Si 2.76 1.40 2.77", "Si 1.71 -0.95 0.79", "Si 0.82 -2.32 -1.89", "O -1.54 -0.85 0.97", "O -3.90 -1.92 2.00", "O -4.09 0.01 0.20", "O -3.23 0.66 2.64", "O -0.44 -3.06 -2.73", "Si -0.72 -4.28 -3.83", "O -1.16 -5.62 -3.04"]}, "Bader_charges_and_volumes_in_HSE06": "As +2.95 e and 7.8 Å³; O -1.66 e and 20.1 Å³; O -0.16 e and 15.7 Å³", "elastic_dipole_eV": {"HSE06": [-0.2, -0.1, -12.3, -11.0, -8.6, -9.3], "DD-r²SCAN": [-1.1, 4.2, -10.6, -11.5, -9.4, -9.5], "r²SCAN": [-0.9, 5.5, -9.5, -11.3, -8.9, -9.1]}, "relaxation_volume_Å3": {"HSE06": -18.1, "DD-r²SCAN": -8.5, "r²SCAN": -3.8}, "slopes_of_the_formation_energy": {"meV_per_%_of_biaxial_strain": {"(0 0 1)": {"HSE06": -15, "DD-r²SCAN": -48, "r²SCAN": -69}}, "meV_per_%_of_strain_under_uniaxial_stress": {"[1 0 0]": {"HSE06": -48, "DD-r²SCAN": -37, "r²SCAN": -32}, "[1 1 0]": {"HSE06": 69, "DD-r²SCAN": 49, "r²SCAN": 38}, "[0 1 0]": {"HSE06": -43, "DD-r²SCAN": -73, "r²SCAN": -92}}}}], "levels": [{"transition": "(+1/0)", "above_the_valence_band_eV": {"HSE06": 2.56, "DD-r²SCAN": 4.32, "r²SCAN": 1.74}, "growth_of_its_distance_from_the_valence_band_meV_per_GPa": {"HSE06": 96, "DD-r²SCAN": 36, "r²SCAN": 18}, "growth_of_its_distance_from_the_conduction_band_meV_per_GPa": {"HSE06": 9, "DD-r²SCAN": 93, "r²SCAN": 75}}], "agreement_of_the_methods": "Each of the defect's volumes and slopes has 3 methods. Of the 12 that aren't close to zero, they differ on the sign of 2 (the volume of the charge +1 at the conduction band and the biaxial slope for the charge +1 on (0 0 1)), and their range is a median 79% of the largest size. They agree on the order of the charges' volumes.", "series_in_HSE06": {"hydrostatic_pressure": {"volume_change_%": [-1.5, 0.0, 1.5], "pressure_GPa": [0.52, 0.0, -0.45], "band_gap_eV": [7.754, 7.702, 7.649], "charge_+1": {"change_in_formation_energy_meV": [-80, 0, 121], "the_same_at_the_conduction_band_meV": [-29, 0, 67], "mean_distance_from_As_to_its_4_nearest_O_Å": [1.684, 1.684, 1.684]}, "charge_0": {"change_in_formation_energy_meV": [-47, 0, 64], "mean_distance_from_As_to_its_4_nearest_O_Å": [1.684, 1.684, 1.684], "mean_distance_from_an_empty_site_of_Si_to_its_neighbours_less_any_that_has_left_its_site_Å": [1.765, 1.783, 1.794]}, "(+1/0)_above_the_valence_band_eV": [2.592, 2.558, 2.502]}, "biaxial_strain_on_(0 0 1)": {"strain_%": [-2.0, -1.0, 0.0, 1.0, 2.0], "stress_GPa": [-1.82, -0.88, 0.0, 0.78, 1.53], "volume_change_per_unit_strain": 1.85, "band_gap_eV": [7.834, 7.768, 7.702, 7.633, 7.55], "rise_of_the_valence_top_beyond_its_mean_slope_meV": [-1, -1, 0, 4, 21], "charge_+1": {"change_in_formation_energy_meV": [42, 9, 0, 38, 174], "the_same_at_the_conduction_band_meV": [174, 75, 0, -31, 21], "mean_distance_from_As_to_its_4_nearest_O_Å": [1.684, 1.684, 1.684, 1.684, 1.683]}, "charge_0": {"change_in_formation_energy_meV": [61, 24, 0, -3, null], "mean_distance_from_As_to_its_4_nearest_O_Å": [1.684, 1.684, 1.684, 1.684, null], "mean_distance_from_an_empty_site_of_Si_to_its_neighbours_less_any_that_has_left_its_site_Å": [1.745, 1.765, 1.783, 1.789, null]}, "(+1/0)_above_the_valence_band_eV": [2.577, 2.573, 2.558, 2.517, null]}, "uniaxial_stress_along_[1 0 0]_unless_another_is_named": {"strain_%": [-1.0, 0.0, 1.0], "stress_GPa": [-0.8, 0.0, 0.8], "volume_change_per_unit_strain": 0.89, "band_gap_eV": [7.733, 7.702, 7.657], "rise_of_the_valence_top_beyond_its_mean_slope_meV": [0, 0, 13], "charge_+1": {"direction": ["[1 1 0]", null, "[0 1 0]"], "change_in_formation_energy_meV": [-60, 0, -32], "the_same_at_the_conduction_band_meV": [-29, 0, -77], "mean_distance_from_As_to_its_4_nearest_O_Å": [1.684, 1.684, 1.684]}, "charge_0": {"direction": ["[1 1 0]", null, "[1 0 0]"], "change_in_formation_energy_meV": [-60, 0, -56], "mean_distance_from_As_to_its_4_nearest_O_Å": [1.684, 1.684, 1.684], "mean_distance_from_an_empty_site_of_Si_to_its_neighbours_less_any_that_has_left_its_site_Å": [1.774, 1.783, 1.778]}, "(+1/0)_above_the_valence_band_eV": [2.558, 2.558, 2.534]}}, "run_times": ["HSE06 relaxation and search for lower states of the perfect supercell, in the DFT code (144 atoms): 24 s on one H200.", "HSE06 relaxation and search for lower states, in the DFT code, 2 runs (143 atoms): 26 to 31 s each on one H100.", "HSE06 relaxations and searches for lower states under strain of the perfect supercell, in the DFT code, 2 runs (144 atoms): 36 to 37 s each on one H100.", "HSE06 relaxations and searches for lower states under strain of the perfect supercell, in the DFT code, 3 runs (144 atoms): 38 to 68 s each on one H200.", "HSE06 relaxations and searches for lower states under strain, in the DFT code, 2 runs (143 atoms): 148 to 179 s each on one H100.", "DD-r²SCAN relaxation and search for lower states of the perfect supercell, in the DFT code (144 atoms): 47 s on one H200.", "DD-r²SCAN relaxation and search for lower states, in the DFT code, 2 runs (143 atoms): 44 to 47 s each on one H100.", "r²SCAN relaxation and search for lower states of the perfect supercell, in the DFT code (144 atoms): 97 s on 8 vCPUs (AMD EPYC).", "r²SCAN relaxation and search for lower states, in the DFT code, 2 runs (143 atoms): 270 to 337 s each on 8 vCPUs (AMD EPYC 9755)."]}